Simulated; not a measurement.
{"film": "amorphous In–Ga oxide (In:Ga = 1:5)", "defect": "one added Cl", "series": "Added Cl atoms in amorphous In–Ga oxide (In:Ga = 1:5), from site to site", "method": "Plane-wave PAW DFT in our DFT code, at the one k-point (¼, ¼, ¼) and at the film's own fixed lattice. r²SCAN found the structures, with the middle of a smooth cutoff at 330 eV in the searches and then at 540 eV. HSE06, DD-PBE0 and HISS are single points at those structures, at 510 eV. DD-PBE0 has 1/ε∞ = 0.298 of exact exchange, by the film's calculated ε∞, and HISS is a double range-separated hybrid. An even number of electrons was relaxed without spin, and then tested for a lower magnetic state in r²SCAN, but not in the hybrids. \"HSE06, relaxed\" is no single point, but has each structure converged again in HSE06. At each charge DFT relaxed starting structures about the site. Where a first round of those gave a form of the wanted sort, with an even number of electrons, a learned potential proposed more. The lowest form of that sort was taken, which needn't be the lowest in the cell. Where hops were searched, it then settled, step by step, into any lower minimum that it reaches with its charge kept, either over less than 0.2 eV or, if that minimum is no hop away, by a way no higher than its lowest hop. The film wasn't annealed about it. Only the ion Cl⁻ was searched, between the film's atoms or in the place of an O that it pushes out. The first starts lay within about 3.5 Å of the chosen O, and were followed wherever they relaxed to. A hop moves the defect by over 1.5 Å, or changes which anions are bonded to each other. It keeps its charge all the way, and in r²SCAN has a barrier back of at least 0.15 eV. Ways on which the charge leaves for a band weren't aimed at, and don't count. A move of under 2.5 Å counts only if the ion both loses a metal and gains one. Changing places with an O was hardly searched. A hop may only cross the void that it's in, and leaving that can take several times as much, so the lowest doesn't show how mobile it is. A hop's barrier is r²SCAN's highest saddle over the start, with no zero-point energy or correction for images. Where it has several, those within 0.1 eV of that one were tested too, and some lower ones, as where its prefactor is large. Its rate adds the waiting time over any of them that lengthens the wait by a quarter or more in some method. An untested one may still be the slowest. A rate is along that one way, and counts no time in any minimum but the start. A hop's end may fall further. A single hop may be undone, so these aren't the activation energies of diffusion. Climbing-image nudged elastic bands (NEBs) ran towards the likeliest neighbouring minima. A saddle was sought at each hump, and any that converged was relaxed down both sides, until saddles, or NEBs with no hump, joined the two ends, or a few rounds had run. The lowest hops found are given, with each sort of end in turn. Rates are from harmonic transition-state theory with quantum modes and no thermal expansion, times Skodje and Truhlar's tunnelling factor for a parabolic barrier. A prefactor is one saddle's rate divided by exp(−barrier/kT), so it includes the zero-point energy, which the barrier leaves out. Every method's rate has r²SCAN's prefactor, in which any other mode within 15 cm⁻¹ of zero counts as 15. The modes are the whole cell's, at the lower cutoff. Structures and charges are r²SCAN's. A way that was still unjoined after a few rounds of NEBs was dropped, unless those put it under every joined hop, in which case more were run. In, Ga and Zn count as bonded to O, F or N within 2.65, 2.35 and 2.5 Å, and to Cl within 0.35 more. Two anions are bonded within 2.1 Å, or 2.3 with Cl. A metal's count of O leaves out an added O₂. Its bond to O is broken or made if it passes that length by 0.15 Å on both sides.", "film's_making": "The film is modelled by 8 cubic, periodic and stoichiometric cells of 180 atoms, with no surface and no hydrogen of their own. A learned potential cooled each from a melt, at 10 K/ps from 1,900 to 700 K, at no pressure. r²SCAN relaxed the cells to zero pressure, though a cube keeps a shear stress of about 1 GPa, and aged them: it put a vacancy (neutral, and +2) or a proton at each O, or a hydride beside each metal atom, relaxed, undid that and relaxed again, and kept any form that was over 0.04 eV lower with no O–O or metal–metal bond. A wider search can still find lower ones. A sputtered or ALD film isn't made so, and its structure may differ.", "known_errors": "At 14 sites of seven such defects in two compositions, r²SCAN's search was repeated with about twice the starts and paths. Two, of F and Cl in an O's place, found lower starts and hadn't ended. Of the others' 14 lowest barriers, eight stayed within 0.05 eV, and six fell, by 3 to 23%, so a lower hop is often missed. Converged again in cells four times as large, in r²SCAN at the lower cutoff, 13 barriers moved by 0.06 eV (root mean square; 4% of their mean), and one of them by about 20%. Another, which moves 26 atoms, didn't converge there. At the same structures, 94 r²SCAN barriers, none of them O₂'s, differed in VASP by 0.05 eV (root mean square; 4% of their mean), and the oxide ion's by 9%. Against the RPA at the same structures, 131 barriers of F, Cl, N₂ and the oxide ion differed by 8% in r²SCAN, 4% in HSE06, 5% in DD-PBE0 and 14% in HISS (root mean squares, over their mean of 1.3 eV). These defects' prefactors weren't tested, and nor was the harmonic approximation.", "lab_check": "We know of no measured barrier or rate that is surely this defect's, so these values are unchecked.", "cell": {"atoms": "In12 Ga60 O108", "side_Å": 12.98, "film's_density_g/cm³": 5.5}, "site": "cell 2, site 98, an O that was chosen at random, apart from its cell's others", "charges": [{"charge": "−1", "start": {"it_is": "a chloride ion", "its_anions": [{"atom": "Cl", "its_metals_(and_how_many_O_each_has)": "In at 2.57 Å (5 O), In at 2.94 Å (6 O)", "Bader_charge_e": -0.68}]}, "search": "42 relaxations at neighbouring places, 54 NEBs and 33 saddles, some of which may be the same", "hops": [{"hop": "Cl changes places with an O", "its_move_Å": 2.61, "its_metals": {"kept": "none", "lost": "In2", "gained": "Ga2"}, "saddles_on_the_way": 3, "film's_change": {"furthest_move": "O by 3.22 Å", "move_over_0.5_Å": "3 O, 1 Cl and 1 Ga", "bonds_broken": "4 Ga–O", "bonds_made": "1 In–O and 4 Ga–O"}, "saddle": {"its_unstable_mode_moves_most": "O", "its_anions": [{"atom": "Cl", "Bader_charge_e": -0.7}], "moving_O's_metals": "Ga at 1.79 Å (4 O), Ga at 1.83 Å (5 O), Ga at 1.95 Å (4 O)", "atoms_within_3.5_Å_of_the_moving_O_xyz": "O 0.00 0.00 0.00; Ga -1.23 1.29 -0.03; Ga 1.45 0.18 -1.11; Ga 0.37 -1.64 0.99; O 1.90 -1.34 0.00; Cl -1.97 -1.08 1.17; O 0.10 2.65 -0.15; O 0.97 -1.15 -2.51; O 0.89 1.45 -2.42; O 2.67 1.49 -0.72; O -1.89 1.96 -1.69; O -2.42 2.01 1.09; O 0.03 -3.40 0.24; In -0.35 -2.86 -1.90", "imaginary_wavenumber_cm⁻¹": 121}, "end": {"it_is": "a chloride ion", "its_anions": [{"atom": "Cl", "its_metals_(and_how_many_O_each_has)": "Ga at 2.32 Å (4 O), Ga at 2.38 Å (5 O)", "Bader_charge_e": -0.63}]}, "end_over_the_start_eV": {"r²SCAN": 0.85, "HSE06": 0.83, "DD-PBE0": 0.81, "HISS": 0.74, "HSE06, relaxed": 0.84}, "barrier's_range_across_methods": {"eV": 0.08, "percent_of_their_mean": 3}, "zero-point_change_eV": 0.01, "rates": {"100 °C": {"prefactor_THz": 1.4, "log10_of_the_rate_per_second": {"r²SCAN": -27.0, "HSE06": -27.0, "DD-PBE0": -27.1, "HISS": -28.0, "HSE06, relaxed": -27.2}, "range_in_decades": 1.1}, "250 °C": {"prefactor_THz": 1.4, "log10_of_the_rate_per_second": {"r²SCAN": -15.8, "HSE06": -15.7, "DD-PBE0": -15.9, "HISS": -16.5, "HSE06, relaxed": -15.9}, "range_in_decades": 0.8}, "400 °C": {"prefactor_THz": 1.4, "log10_of_the_rate_per_second": {"r²SCAN": -9.5, "HSE06": -9.5, "DD-PBE0": -9.6, "HISS": -10.1, "HSE06, relaxed": -9.7}, "range_in_decades": 0.6}}}, {"hop": "Cl moves to another place", "its_move_Å": 3.28, "its_metals": {"kept": "none", "lost": "In2", "gained": "InGa3"}, "saddles_on_the_way": 5, "film's_change": {"furthest_move": "Cl by 3.28 Å", "move_over_0.5_Å": "1 Cl, 9 O and 3 Ga", "bonds_broken": "2 In–O and 6 Ga–O", "bonds_made": "1 In–O and 10 Ga–O"}, "saddle": {"its_unstable_mode_moves_most": "Cl", "its_anions": [{"atom": "Cl", "its_metals_(and_how_many_O_each_has)": "Ga at 2.28 Å (4 O), Ga at 2.32 Å (4 O), In at 2.61 Å (5 O)", "Bader_charge_e": -0.66}], "atoms_within_3.5_Å_of_the_moving_Cl_xyz": "Cl 0.00 0.00 0.00; Ga -0.47 1.86 -1.23; Ga 0.86 -1.45 1.60; In -0.32 -1.59 -2.05; O -1.07 0.48 -2.47; O -0.05 -0.22 2.73; O 2.28 -1.76 0.41; O 0.16 3.20 -0.05; O -2.05 -2.36 -0.71; O 0.26 -3.07 0.91; Ga -0.90 1.44 2.75; O 0.96 2.25 -2.32; O -2.03 2.29 1.59; O 1.14 -0.52 -3.25", "imaginary_wavenumber_cm⁻¹": 71}, "end": {"it_is": "a chloride ion", "its_anions": [{"atom": "Cl", "its_metals_(and_how_many_O_each_has)": "Ga at 2.62 Å (5 O), In at 2.62 Å (5 O), Ga at 2.64 Å (4 O), Ga at 2.65 Å (5 O)", "Bader_charge_e": -0.71}]}, "end_over_the_start_eV": {"r²SCAN": 1.39, "HSE06": 1.39, "DD-PBE0": 1.43, "HISS": 1.58, "HSE06, relaxed": 1.41}, "barrier_eV": {"r²SCAN": 3.02, "HSE06": 2.98, "DD-PBE0": 2.98, "HISS": 3.09, "HSE06, relaxed": 3.01}, "barrier's_range_across_methods": {"eV": 0.12, "percent_of_their_mean": 4}, "zero-point_change_eV": 0.04, "rates": {"100 °C": {"prefactor_THz": 0.043, "log10_of_the_rate_per_second": {"r²SCAN": -30.2, "HSE06": -29.7, "DD-PBE0": -29.6, "HISS": -31.1, "HSE06, relaxed": -30.0}, "range_in_decades": 1.6}, "250 °C": {"prefactor_THz": 0.049, "log10_of_the_rate_per_second": {"r²SCAN": -18.4, "HSE06": -18.1, "DD-PBE0": -18.0, "HISS": -19.1, "HSE06, relaxed": -18.3}, "range_in_decades": 1.1}, "400 °C": {"prefactor_THz": 0.052, "log10_of_the_rate_per_second": {"r²SCAN": -11.9, "HSE06": -11.6, "DD-PBE0": -11.6, "HISS": -12.4, "HSE06, relaxed": -11.8}, "range_in_decades": 0.9}}, "notes": ["Much of the cell rearranges on the way, so its barrier and prefactor may depend strongly on the cell's size."]}], "barriers_of_the_other_hops_that_were_found,_in_r²SCAN_at_the_lower_cutoff_eV": [3.67], "notes": ["While its hops were searched, it settled 0.59 eV under the first search's lowest form, in r²SCAN, and they start from there."]}], "note_on_the_runs": "A run of rough relaxations has up to four, with the time of all and the steps of the longest.", "run_times": ["rough r²SCAN relaxations of a search, in our DFT code, 12 runs (181 atoms): 86 to 1,930 s each on 4 vCPUs (AMD EPYC, Intel Xeon).", "rough r²SCAN bands, with their saddles and descents, in our DFT code, 54 runs (181 atoms): 254 to 5,263 s each on 4 vCPUs (AMD EPYC, AMD EPYC 9755, Intel Xeon).", "r²SCAN saddle search and single point, in our DFT code, 2 runs (181 atoms): 315 to 329 s each on 8 vCPUs (AMD EPYC).", "single points in HSE06, DD-PBE0, HISS, with the search for lower states, in our DFT code, 4 runs (181 atoms): 40 to 41 s each on one H100.", "HSE06 saddle search and single point, in our DFT code, 2 runs (181 atoms): 29 to 30 s each on one H100.", "r²SCAN relaxation and single point, in our DFT code, 2 runs (181 atoms): 260 to 275 s each on 8 vCPUs (AMD EPYC).", "HSE06 relaxation and single point, in our DFT code, 2 runs (181 atoms): 23 s each on one H100.", "the whole cell's rough r²SCAN force constants, by finite differences, in our DFT code, 4 runs (181 atoms): 198 to 239 s each on one H100.", "single points in r²SCAN, HSE06, DD-PBE0, HISS, with the search for lower states, in our DFT code, 2 runs (181 atoms): 51 to 53 s each on one H100."]}